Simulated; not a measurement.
{"subject": "Diffusion of Nb along the Σ13 (431)[-111] symmetric tilt boundary of Mo (bcc)", "series": ["Solutes and the host's own atoms diffusing along the Σ13 (431)[-111] symmetric tilt boundary of Mo (bcc), in which the moving element changes", "Diffusion of Nb along grain boundaries of Mo (bcc), in which the boundary changes", "Diffusion of Nb along the Σ13 (431)[-111] symmetric tilt boundary of metals, in which the host changes"], "method": "Plane-wave PAW r²SCAN, at a cutoff of 450 eV, with no spin–orbit coupling, zero-point energy, tunnelling or entropy. The periodic cell has 160 sites and one defect, 10.3 Å from its images. Its size is fixed, as are the atoms at its second boundary, 12.6 Å away. The perfect crystal's cell has 128 sites, and meshes that are about as dense. A learned potential proposed the defect's forms and the hops between them, some of several atoms at once, within about 4.5 Å of the boundary. An optimiser of ours then relaxed on r²SCAN's forces the forms that might be lowest, and the forms and saddles of the lowest routes, aiming at 0.03 eV/Å, on 4 k-points and with a Gaussian smearing of 0.25 eV. Those runs had no spin. It passed by those of the host's hops that the potential, corrected by the case's DFT results, put about 0.3 eV or more under their route's top. Hops in which atoms pass from site to site in a ring round the cell were left out. Each relaxed hop was traced from end to end, in steps that move no atom by more than about 1 Å, so a short one may have no points but its ends and its top. No frequencies were calculated. Each energy is a single point on 24 k-points, with a search for lower electronic states, extrapolated from a smearing of 0.15 eV. There the program solves a few k-points and interpolates to the rest, and the search's trials take a coarser mesh. The other methods are such single points on r²SCAN's deciding structures, on 24 k-points, scaled to their own volume of Mo: PBEsol (300 eV, lengths × 0.9932) and RPBE (300 eV, lengths × 1.008). Lengths, charges and moments are r²SCAN's. A route is a chain of hops that carries Nb on without end, at least partly along the named direction, and its migration barrier is its highest point over that defect's lowest form. A guest and its vacancy or extra atom travel together, within about half the cell's width, so routes on which they part are left out. Each activation energy counts from the lowest state in its own cell, so where the boundary binds the mover it can have a higher one than the crystal and still carry more. An activation energy adds the cost of forming that defect from the lowest state of Nb in the same cell, with the host's atoms taken from or given to the perfect crystal.", "known_errors": "In random cases without a gap, a second search, twice as hard and on another potential, changed the easiest direction's value by 0.03 eV on average (2% of the mean value), and by over 0.1 eV in 4 of 32, and the other direction's by 0.02 eV on average (1% of the mean value), and by over 0.1 eV in 3 of 32. In tests, mostly of metals' grain boundaries, a new search in a cell of about twice the area changed the easiest direction's value by 0.15 eV on average (8% of the mean value), and by over 0.1 eV in 7 of 12, and the other direction's by 0.13 eV on average (6% of the mean value), and by over 0.1 eV in 3 of 11. One ordered boundary or interface at 0 K isn't a real one, which is more disordered and has many routes.", "lab_check": "This sort missed its lab check, of activation energies in metals. Differences between guests in one metal were off by 0.41 eV, or 148% of their measured size. Differences between metals' self-diffusion were off by 0.50 eV, or 54% of their measured size. Most guests' measurements are of the triple product, which includes segregation, and were compared with the route's top over the guest in the perfect crystal. The median of three of our higher-energy boundaries stood for a polycrystal. Each was taken in its easiest direction, though a real polycrystal needs the harder ones too.", "clean_boundary": {"method": "r²SCAN", "crystal": "bcc", "sigma": 13, "disorientation_deg": 27.8, "energy_J_m2": 1.931, "excess_volume_A": 0.25, "work_of_separation_J_m2": 4.53, "roomiest_hole_radius_A": 2.06, "roomiest_hole_radius_in_the_bulk_A": 1.76, "repeat_in_coincidence_cells": 1, "found_by": "A search of 2,399 trials on interatomic potentials, ranked by the learned PET-MAD, varied the grains' slide, the boundary's number of atoms and its repeat, at the crystal's composition. r²SCAN relaxed the lowest candidates, and this is the lowest of those that ended soundly, or the simplest that ties with it."}, "in_the_perfect_crystal": [{"defect": "Nb on a site", "searched": {"PET-MAD": {"starts": 5, "forms": 1}, "r²SCAN": {"forms": 1}}, "forms": [{"form": "A", "Nb": {"neighbours_A": {"Mo": [2.75, 2.75, 2.75, 2.75, 2.75, 2.75, 2.75, 2.75, 3.16, 3.16, 3.16, 3.16, 3.16, 3.16]}, "next_atom_beyond_those_A": 4.46, "Voronoi_volume_A3": 15.9, "from_the_nearest_Mo_site_A": 0.0, "Bader_charge_e": 0.69}, "over_the_lowest_form_eV": {"r²SCAN": 0.0}}], "lowest_form_over_the_lowest_state_of_Nb_here_eV": {"r²SCAN": 0.0, "PBEsol": 0.0, "RPBE": 0.0}}, {"defect": "Nb in place of Mo, with one Mo vacancy", "searched": {"PET-MAD": {"starts": 25, "forms": 5, "paths": 16}, "r²SCAN": {"forms": 5, "paths": 3, "further_tops_looked_at": 1}}, "forms": [{"form": "A", "Nb": {"neighbours_A": {"Mo": [2.74, 2.74, 2.74, 2.74, 2.75, 2.75, 2.75, 2.75, 3.16, 3.16, 3.16, 3.16, 3.19, 3.19]}, "next_atom_beyond_those_A": 4.46, "Voronoi_volume_A3": 15.9, "from_the_nearest_Mo_site_A": 0.0, "Bader_charge_e": 0.67}, "emptiest_Mo_site_before_it_was_emptied": {"neighbours_A": {"Mo": [2.73, 2.73, 2.73, 2.73, 2.73, 2.73, 2.73, 2.73, 3.15, 3.15, 3.15, 3.15, 3.15, 3.15]}, "next_atom_beyond_those_A": 4.46, "Voronoi_volume_A3": 15.6}, "nearest_atom_to_that_site_now_A": 2.71, "Nb_to_that_A": 6.3, "over_the_lowest_form_eV": {"r²SCAN": 0.0}}, {"form": "B", "Nb": {"neighbours_A": {"Mo": [2.74, 2.75, 2.75, 2.75, 2.75, 2.75, 2.75, 2.77, 3.16, 3.16, 3.16, 3.16, 3.16, 3.17]}, "next_atom_beyond_those_A": 4.46, "Voronoi_volume_A3": 16.0, "from_the_nearest_Mo_site_A": 0.0, "Bader_charge_e": 0.69}, "emptiest_Mo_site_before_it_was_emptied": {"neighbours_A": {"Mo": [2.73, 2.73, 2.73, 2.73, 2.73, 2.73, 2.73, 2.73, 3.15, 3.15, 3.15, 3.15, 3.15, 3.15]}, "next_atom_beyond_those_A": 4.46, "Voronoi_volume_A3": 15.6}, "nearest_atom_to_that_site_now_A": 2.7, "Nb_to_that_A": 5.22, "over_the_lowest_form_eV": {"r²SCAN": 0.01}}, {"form": "C", "Nb": {"neighbours_A": {"Mo": [2.75, 2.75, 2.75, 2.75, 2.75, 2.75, 2.75, 2.75, 3.15, 3.15, 3.15, 3.15, 3.17, 3.17]}, "next_atom_beyond_those_A": 4.45, "Voronoi_volume_A3": 15.9, "from_the_nearest_Mo_site_A": 0.01, "Bader_charge_e": 0.69}, "emptiest_Mo_site_before_it_was_emptied": {"neighbours_A": {"Mo": [2.73, 2.73, 2.73, 2.73, 2.73, 2.73, 2.73, 2.73, 3.15, 3.15, 3.15, 3.15, 3.15, 3.15]}, "next_atom_beyond_those_A": 4.46, "Voronoi_volume_A3": 15.6}, "nearest_atom_to_that_site_now_A": 2.7, "Nb_to_that_A": 4.44, "over_the_lowest_form_eV": {"r²SCAN": 0.02}}, {"form": "D", "Nb": {"neighbours_A": {"Mo": [2.72, 2.72, 2.72, 2.76, 2.77, 2.77, 2.82, 3.11, 3.11, 3.11, 3.2, 3.2, 3.2]}, "next_atom_beyond_those_A": 4.36, "Voronoi_volume_A3": 17.7, "from_the_nearest_Mo_site_A": 0.09, "Bader_charge_e": 0.72}, "emptiest_Mo_site_before_it_was_emptied": {"neighbours_A": {"Mo": [2.73, 2.73, 2.73, 2.73, 2.73, 2.73, 2.73, 2.73, 3.15, 3.15, 3.15, 3.15, 3.15, 3.15]}, "next_atom_beyond_those_A": 4.46, "Voronoi_volume_A3": 15.6}, "nearest_atom_to_that_site_now_A": 2.64, "Nb_to_that_A": 2.64, "over_the_lowest_form_eV": {"r²SCAN": 0.03}}], "lowest_form_over_the_lowest_state_of_Nb_here_eV": {"r²SCAN": 3.05, "PBEsol": 2.96, "RPBE": 2.75}, "main_hops": [{"hop": 1, "between_forms": ["D", "D"], "atoms_that_move_A": [["Nb", 2.55]], "Nb_at_the_top": {"neighbours_A": {"Mo": [2.69, 2.69, 2.69, 2.7, 2.7, 2.7]}, "next_atom_beyond_those_A": 3.38, "Voronoi_volume_A3": 19.8, "Bader_charge_e": 0.71}, "top_over_its_two_ends_eV": {"r²SCAN": [1.14, 1.14]}, "top_over_the_lowest_form_eV": {"r²SCAN": 1.17}}, {"hop": 2, "between_forms": ["D", "C"], "atoms_that_move_A": [["Mo", 2.68]], "Mo_at_the_top": {"neighbours_A": {"Mo": [2.65, 2.66, 2.66, 2.7, 2.71, 2.71]}, "next_atom_beyond_those_A": 3.19, "Voronoi_volume_A3": 19.3, "Bader_charge_e": 0.1}, "top_over_its_two_ends_eV": {"r²SCAN": [1.36, 1.37]}, "top_over_the_lowest_form_eV": {"r²SCAN": 1.39}}], "lowest_route_in_any_direction": {"hops_in_a_repeat": 7, "repeat_A": 2.74, "highest_hop": 2, "migration_barrier_eV": {"r²SCAN": 1.39, "PBEsol": 1.29, "RPBE": 1.23}}}, {"defect": "Nb as an interstitial, or on a site beside an interstitial Mo atom", "not_calculated": "The learned potential put this defect's forms, and any routes that it found, over 1 eV above another's."}], "at_the_boundary": [{"defect": "Nb on a site", "searched": {"PET-MAD": {"starts": 23, "forms": 7}, "r²SCAN": {"forms": 2}}, "forms": [{"form": "A", "Nb": {"height_A": 0.78, "neighbours_A": {"Mo": [2.71, 2.75, 2.78, 2.88, 2.91, 2.92, 2.96, 2.97, 3.19, 3.2, 3.26, 3.3, 3.39, 3.41]}, "next_atom_beyond_those_A": 3.5, "Voronoi_volume_A3": 18.2, "from_the_nearest_Mo_site_A": 0.12, "Bader_charge_e": 0.78}, "over_the_lowest_form_eV": {"r²SCAN": 0.0}}], "lowest_form_over_the_lowest_state_of_Nb_here_eV": {"r²SCAN": 0.0, "PBEsol": 0.0, "RPBE": 0.0}}, {"defect": "Nb in place of Mo, with one Mo vacancy", "searched": {"PET-MAD": {"starts": 281, "forms": 253, "paths": 306}, "r²SCAN": {"forms": 27, "paths": 18, "further_tops_looked_at": 11}}, "forms": [{"form": "A", "Nb": {"height_A": 0.76, "neighbours_A": {"Mo": [2.76, 2.77, 2.8, 2.85, 2.99, 3.02, 3.02, 3.12, 3.13, 3.19, 3.27, 3.34, 3.43, 3.47]}, "next_atom_beyond_those_A": 3.93, "Voronoi_volume_A3": 19.6, "from_the_nearest_Mo_site_A": 0.19, "Bader_charge_e": 0.78}, "emptiest_Mo_site_before_it_was_emptied": {"height_A": 0.62, "neighbours_A": {"Mo": [2.49, 2.53, 2.67, 2.68, 2.73, 2.73, 2.86, 2.99, 3.01, 3.09, 3.14, 3.23]}, "next_atom_beyond_those_A": 4.17, "Voronoi_volume_A3": 15.5}, "nearest_atom_to_that_site_now_A": 2.25, "Nb_to_that_A": 2.53, "over_the_lowest_form_eV": {"r²SCAN": 0.0}}, {"form": "B", "Nb": {"height_A": 1.24, "neighbours_A": {"Mo": [2.69, 2.8, 2.81, 2.89, 2.91, 3.03, 3.09, 3.2, 3.22, 3.27, 3.33, 3.37]}, "next_atom_beyond_those_A": 3.43, "Voronoi_volume_A3": 20.1, "from_the_nearest_Mo_site_A": 0.52, "Bader_charge_e": 0.73}, "emptiest_Mo_site_before_it_was_emptied": {"height_A": 0.62, "neighbours_A": {"Mo": [2.49, 2.53, 2.67, 2.68, 2.73, 2.73, 2.86, 2.99, 3.01, 3.09, 3.14, 3.23]}, "next_atom_beyond_those_A": 4.17, "Voronoi_volume_A3": 15.5}, "nearest_atom_to_that_site_now_A": 1.97, "Nb_to_that_A": 1.97, "over_the_lowest_form_eV": {"r²SCAN": 0.06}}, {"form": "C", "Nb": {"height_A": 2.01, "neighbours_A": {"Mo": [2.69, 2.73, 2.75, 2.84, 2.89, 2.93, 2.97, 3.0, 3.1, 3.13, 3.3, 3.35, 3.45]}, "next_atom_beyond_those_A": 3.86, "Voronoi_volume_A3": 18.8, "from_the_nearest_Mo_site_A": 0.4, "Bader_charge_e": 0.72}, "emptiest_Mo_site_before_it_was_emptied": {"height_A": 0.62, "neighbours_A": {"Mo": [2.49, 2.53, 2.67, 2.68, 2.73, 2.73, 2.86, 2.99, 3.01, 3.09, 3.14, 3.23]}, "next_atom_beyond_those_A": 4.17, "Voronoi_volume_A3": 15.5}, "nearest_atom_to_that_site_now_A": 2.15, "Nb_to_that_A": 2.15, "over_the_lowest_form_eV": {"r²SCAN": 0.25}}, {"form": "D", "Nb": {"height_A": 1.67, "neighbours_A": {"Mo": [2.46, 2.7, 2.7, 2.72, 2.87, 2.88, 3.06, 3.13, 3.14]}, "next_atom_beyond_those_A": 3.24, "Voronoi_volume_A3": 18.6, "from_the_nearest_Mo_site_A": 0.15, "Bader_charge_e": 0.65}, "emptiest_Mo_site_before_it_was_emptied": {"height_A": 1.72, "neighbours_A": {"Mo": [2.49, 2.66, 2.69, 2.73, 2.73, 2.73, 2.87, 3.01, 3.09, 3.14, 3.17]}, "next_atom_beyond_those_A": 3.35, "Voronoi_volume_A3": 16.4}, "nearest_atom_to_that_site_now_A": 2.07, "Nb_to_that_A": 2.59, "over_the_lowest_form_eV": {"r²SCAN": 0.77}}, {"form": "E", "Nb": {"height_A": 1.71, "neighbours_A": {"Mo": [2.46, 2.63, 2.76, 2.8, 2.83, 2.9, 2.95, 3.0, 3.0]}, "next_atom_beyond_those_A": 3.22, "Voronoi_volume_A3": 17.7, "from_the_nearest_Mo_site_A": 0.07, "Bader_charge_e": 0.53}, "emptiest_Mo_site_before_it_was_emptied": {"height_A": 1.72, "neighbours_A": {"Mo": [2.49, 2.66, 2.69, 2.73, 2.73, 2.73, 2.87, 3.01, 3.09, 3.14, 3.17]}, "next_atom_beyond_those_A": 3.35, "Voronoi_volume_A3": 16.4}, "nearest_atom_to_that_site_now_A": 2.14, "Nb_to_that_A": 2.66, "over_the_lowest_form_eV": {"r²SCAN": 0.83}}, {"form": "F", "Nb": {"height_A": 0.61, "neighbours_A": {"Mo": [2.54, 2.6, 2.66, 2.7, 2.74, 2.75, 2.82, 3.0, 3.01, 3.1, 3.1, 3.19]}, "next_atom_beyond_those_A": 4.18, "Voronoi_volume_A3": 15.7, "from_the_nearest_Mo_site_A": 0.02, "Bader_charge_e": 0.46}, "emptiest_Mo_site_before_it_was_emptied": {"height_A": 1.72, "neighbours_A": {"Mo": [2.49, 2.66, 2.69, 2.73, 2.73, 2.73, 2.87, 3.01, 3.09, 3.14, 3.17]}, "next_atom_beyond_those_A": 3.35, "Voronoi_volume_A3": 16.4}, "nearest_atom_to_that_site_now_A": 2.05, "Nb_to_that_A": 5.17, "over_the_lowest_form_eV": {"r²SCAN": 1.07}}, {"form": "G", "Nb": {"height_A": 0.61, "neighbours_A": {"Mo": [2.54, 2.59, 2.67, 2.74, 2.74, 2.75, 2.78, 3.0, 3.01, 3.09, 3.12, 3.2]}, "next_atom_beyond_those_A": 4.22, "Voronoi_volume_A3": 15.8, "from_the_nearest_Mo_site_A": 0.06, "Bader_charge_e": 0.45}, "emptiest_Mo_site_before_it_was_emptied": {"height_A": 1.72, "neighbours_A": {"Mo": [2.49, 2.66, 2.69, 2.73, 2.73, 2.73, 2.87, 3.01, 3.09, 3.14, 3.17]}, "next_atom_beyond_those_A": 3.35, "Voronoi_volume_A3": 16.4}, "nearest_atom_to_that_site_now_A": 2.08, "Nb_to_that_A": 4.2, "over_the_lowest_form_eV": {"r²SCAN": 1.1}}, {"form": "H", "Nb": {"height_A": 0.62, "neighbours_A": {"Mo": [2.53, 2.57, 2.67, 2.72, 2.74, 2.76, 2.79, 2.98, 3.03, 3.07, 3.12, 3.17]}, "next_atom_beyond_those_A": 4.18, "Voronoi_volume_A3": 15.7, "from_the_nearest_Mo_site_A": 0.06, "Bader_charge_e": 0.45}, "emptiest_Mo_site_before_it_was_emptied": {"height_A": 1.72, "neighbours_A": {"Mo": [2.49, 2.66, 2.69, 2.73, 2.73, 2.73, 2.87, 3.01, 3.09, 3.14, 3.17]}, "next_atom_beyond_those_A": 3.35, "Voronoi_volume_A3": 16.4}, "nearest_atom_to_that_site_now_A": 2.09, "Nb_to_that_A": 5.48, "over_the_lowest_form_eV": {"r²SCAN": 1.13}}], "lowest_form_over_the_lowest_state_of_Nb_here_eV": {"r²SCAN": 1.67, "PBEsol": 1.63, "RPBE": 1.53}, "main_hops": [{"hop": 1, "between_forms": ["D", "E"], "atoms_that_move_A": [["Nb", 2.53]], "Nb_at_the_top": {"height_A": 1.72, "neighbours_A": {"Mo": [2.59, 2.65, 2.66, 2.66, 2.67]}, "next_atom_beyond_those_A": 2.97, "Voronoi_volume_A3": 19.3, "Bader_charge_e": 0.55}, "top_over_its_two_ends_eV": {"r²SCAN": [0.85, 0.79]}, "top_over_the_lowest_form_eV": {"r²SCAN": 1.62}}, {"hop": 2, "between_forms": ["C", "G"], "atoms_that_move_A": [["Mo", 2.58], ["Nb", 2.11]], "Nb_at_the_top": {"height_A": 0.69, "neighbours_A": {"Mo": [2.58, 2.67, 2.71, 2.73, 2.76, 2.77, 2.81, 2.96, 3.01, 3.05, 3.16, 3.22]}, "next_atom_beyond_those_A": 4.13, "Voronoi_volume_A3": 16.1, "Bader_charge_e": 0.49}, "top_over_its_two_ends_eV": {"r²SCAN": [1.37, 0.53]}, "top_over_the_lowest_form_eV": {"r²SCAN": 1.62}}, {"hop": 3, "between_forms": ["F", "G"], "atoms_that_move_A": [["Mo", 2.64]], "Mo_at_the_top": {"height_A": 1.73, "neighbours_A": {"Mo": [2.5, 2.58, 2.6, 2.64, 2.65]}, "next_atom_beyond_those_A": 2.94, "Voronoi_volume_A3": 18.5, "Bader_charge_e": -0.01}, "top_over_its_two_ends_eV": {"r²SCAN": [0.8, 0.78]}, "top_over_the_lowest_form_eV": {"r²SCAN": 1.88}}, {"hop": 4, "between_forms": ["H", "F"], "atoms_that_move_A": [["Mo", 2.64]], "Mo_at_the_top": {"height_A": 1.72, "neighbours_A": {"Mo": [2.52, 2.59, 2.6, 2.63, 2.65, 2.91]}, "next_atom_beyond_those_A": 3.23, "Voronoi_volume_A3": 18.5, "Bader_charge_e": -0.02}, "top_over_its_two_ends_eV": {"r²SCAN": [0.76, 0.81]}, "top_over_the_lowest_form_eV": {"r²SCAN": 1.89}}], "lowest_route_along_[-111]": {"hops_in_a_repeat": 5, "repeat_A": {"[-111]": 2.73, "[2-57]": 0.0}, "highest_hop": 1, "migration_barrier_eV": {"r²SCAN": 1.62, "PBEsol": 1.56, "RPBE": 1.49}}, "lowest_route_along_[2-57]": {"hops_in_a_repeat": 38, "repeat_A": {"[-111]": 0.91, "[2-57]": 9.28}, "highest_hop": 4, "migration_barrier_eV": {"r²SCAN": 1.89, "PBEsol": 1.82, "RPBE": 1.73}}}, {"defect": "Nb as an interstitial, or on a site beside an interstitial Mo atom", "searched": {"PET-MAD": {"starts": 188, "forms": 35, "paths": 378}, "r²SCAN": {"forms": 18, "paths": 18, "further_tops_looked_at": 9}}, "forms": [{"form": "A", "Nb": {"height_A": 0.76, "neighbours_A": {"Mo": [2.7, 2.77, 2.78, 2.86, 2.92, 2.94, 3.01, 3.02, 3.19, 3.2, 3.27, 3.33, 3.38, 3.39, 3.44]}, "next_atom_beyond_those_A": 3.85, "Voronoi_volume_A3": 18.4, "from_the_nearest_Mo_site_A": 0.16, "Bader_charge_e": 0.77}, "Mo_atom_farthest_off_a_site": {"height_A": 0.5, "neighbours_A": {"Mo": [2.3, 2.44, 2.45, 2.65, 2.71, 2.73, 2.81, 2.82, 2.89, 3.01]}, "next_atom_beyond_those_A": 3.67, "Voronoi_volume_A3": 14.4, "from_the_nearest_Mo_site_A": 1.56}, "Nb_to_that_A": 4.25, "host_atoms_well_off_their_sites": 1, "over_the_lowest_form_eV": {"r²SCAN": 0.0}}, {"form": "B", "Nb": {"height_A": 0.79, "neighbours_A": {"Mo": [2.7, 2.75, 2.77, 2.88, 2.89, 2.95, 2.98, 3.02, 3.2, 3.23, 3.26, 3.32, 3.35, 3.39, 3.43]}, "next_atom_beyond_those_A": 3.87, "Voronoi_volume_A3": 18.3, "from_the_nearest_Mo_site_A": 0.13, "Bader_charge_e": 0.77}, "Mo_atom_farthest_off_a_site": {"height_A": 0.48, "neighbours_A": {"Mo": [2.31, 2.43, 2.48, 2.65, 2.66, 2.73, 2.76, 2.8, 2.93, 3.06]}, "next_atom_beyond_those_A": 3.68, "Voronoi_volume_A3": 14.4, "from_the_nearest_Mo_site_A": 1.57}, "Nb_to_that_A": 5.08, "host_atoms_well_off_their_sites": 1, "over_the_lowest_form_eV": {"r²SCAN": 0.03}}, {"form": "C", "Nb": {"height_A": 1.69, "neighbours_A": {"Mo": [2.54, 2.71, 2.72, 2.73, 2.74, 2.82, 2.83, 3.03, 3.15, 3.15, 3.19]}, "next_atom_beyond_those_A": 3.35, "Voronoi_volume_A3": 16.8, "from_the_nearest_Mo_site_A": 0.1, "Bader_charge_e": 0.65}, "Mo_atom_farthest_off_a_site": {"height_A": 0.49, "neighbours_A": {"Mo": [2.3, 2.43, 2.47, 2.65, 2.72, 2.76, 2.79, 2.82, 2.9, 3.05]}, "next_atom_beyond_those_A": 3.68, "Voronoi_volume_A3": 14.5, "from_the_nearest_Mo_site_A": 1.56}, "Nb_to_that_A": 4.92, "host_atoms_well_off_their_sites": 1, "over_the_lowest_form_eV": {"r²SCAN": 0.42}}, {"form": "D", "Nb": {"height_A": 1.72, "neighbours_A": {"Mo": [2.58, 2.65, 2.68, 2.69, 2.74, 2.8, 2.88, 2.97, 3.16, 3.21]}, "next_atom_beyond_those_A": 3.29, "Voronoi_volume_A3": 16.6, "from_the_nearest_Mo_site_A": 0.19, "Bader_charge_e": 0.6}, "Mo_atom_farthest_off_a_site": {"height_A": 0.52, "neighbours_A": {"Mo": [2.3, 2.42, 2.46, 2.66, 2.7, 2.74, 2.81, 2.82, 2.89, 3.04]}, "next_atom_beyond_those_A": 3.72, "Voronoi_volume_A3": 14.4, "from_the_nearest_Mo_site_A": 1.59}, "Nb_to_that_A": 4.01, "host_atoms_well_off_their_sites": 1, "over_the_lowest_form_eV": {"r²SCAN": 0.47}}, {"form": "E", "Nb": {"height_A": 0.47, "neighbours_A": {"Mo": [2.33, 2.46, 2.51, 2.67, 2.74, 2.76, 2.81, 2.84, 2.92, 3.06]}, "next_atom_beyond_those_A": 3.65, "Voronoi_volume_A3": 14.9, "from_the_nearest_Mo_site_A": 1.55, "Bader_charge_e": 0.35}, "over_the_lowest_form_eV": {"r²SCAN": 1.03}}], "lowest_form_over_the_lowest_state_of_Nb_here_eV": {"r²SCAN": 2.16, "PBEsol": 2.1, "RPBE": 2.01}, "main_hops": [{"hop": 1, "between_forms": ["A", "E"], "atoms_that_move_A": [["Mo", 2.29], ["Mo", 2.0], ["Nb", 1.39], ["Mo", 0.81]], "Nb_at_the_top": {"height_A": 0.16, "neighbours_A": {"Mo": [2.38, 2.54, 2.63, 2.65, 2.79, 2.8, 2.82, 2.98, 3.06]}, "next_atom_beyond_those_A": 3.09, "Voronoi_volume_A3": 15.8, "Bader_charge_e": 0.49}, "top_over_its_two_ends_eV": {"r²SCAN": [1.42, 0.39]}, "top_over_the_lowest_form_eV": {"r²SCAN": 1.42}}, {"hop": 2, "between_forms": ["one that isn't listed", "one that isn't listed"], "atoms_that_move_A": [["Mo", 2.64]], "Mo_at_the_top": {"height_A": 0.55, "neighbours_A": {"Mo": [2.36, 2.4, 2.42, 2.5, 2.66, 2.91, 3.02], "Nb": [2.57]}, "next_atom_beyond_those_A": 3.35, "Voronoi_volume_A3": 14.7, "Bader_charge_e": -0.29}, "top_over_the_lowest_form_eV": {"r²SCAN": 1.46}}, {"hop": 3, "between_forms": ["one that isn't listed", "one that isn't listed"], "atoms_that_move_A": [["Mo", 2.58]], "Mo_at_the_top": {"height_A": 0.52, "neighbours_A": {"Mo": [2.33, 2.39, 2.44, 2.49, 2.7, 2.76], "Nb": [2.78]}, "next_atom_beyond_those_A": 3.19, "Voronoi_volume_A3": 15.0, "Bader_charge_e": -0.24}, "top_over_the_lowest_form_eV": {"r²SCAN": 1.49}}, {"hop": 4, "between_forms": ["C", "D"], "atoms_that_move_A": [["Mo", 2.73]], "Mo_at_the_top": {"height_A": 0.52, "neighbours_A": {"Mo": [2.32, 2.4, 2.42, 2.47, 2.71, 2.74, 2.82]}, "next_atom_beyond_those_A": 3.14, "Voronoi_volume_A3": 15.0, "Bader_charge_e": -0.17}, "top_over_its_two_ends_eV": {"r²SCAN": [1.08, 1.03]}, "top_over_the_lowest_form_eV": {"r²SCAN": 1.5}}, {"hop": 5, "between_forms": ["E", "one that isn't listed"], "atoms_that_move_A": [["Mo", 1.28], ["Mo", 1.1]], "Mo_at_the_top": {"height_A": 1.87, "neighbours_A": {"Mo": [2.37, 2.63, 2.64, 2.66, 2.75, 2.9, 3.03, 3.04], "Nb": [2.5]}, "next_atom_beyond_those_A": 3.36, "Voronoi_volume_A3": 15.6, "Bader_charge_e": -0.2}, "top_over_the_lowest_form_eV": {"r²SCAN": 1.51}}], "lowest_route_along_[-111]": {"hops_in_a_repeat": 26, "repeat_A": {"[-111]": 0.91, "[2-57]": 9.28}, "highest_hop": 5, "migration_barrier_eV": {"r²SCAN": 1.51, "PBEsol": 1.53, "RPBE": 1.45}}, "lowest_route_along_[2-57]": {"hops_in_a_repeat": 26, "repeat_A": {"[-111]": 0.91, "[2-57]": 9.28}, "highest_hop": 5, "migration_barrier_eV": {"r²SCAN": 1.51, "PBEsol": 1.53, "RPBE": 1.45}}}], "result": {"in the perfect crystal": {"carried_in_r²SCAN_by": "Nb in place of Mo, with one Mo vacancy", "activation_energy_eV": {"r²SCAN": 4.44, "PBEsol": 4.26, "RPBE": 3.98}}, "along [-111]": {"carried_in_r²SCAN_by": "Nb in place of Mo, with one Mo vacancy", "activation_energy_eV": {"r²SCAN": 3.29, "PBEsol": 3.19, "RPBE": 3.02}}, "along [2-57]": {"carried_in_r²SCAN_by": "Nb in place of Mo, with one Mo vacancy", "activation_energy_eV": {"r²SCAN": 3.56, "PBEsol": 3.45, "RPBE": 3.26}}, "segregation_energy_eV_negative_if_bound": {"r²SCAN": -0.3, "PBEsol": -0.28, "RPBE": -0.26}, "easiest_top_over_the_lowest_state_in_the_perfect_crystal_eV": {"r²SCAN": 2.99, "PBEsol": 2.91, "RPBE": 2.76}, "easiest_direction_less_the_perfect_crystal_eV": {"r²SCAN": -1.15, "PBEsol": -1.06, "RPBE": -0.96}, "agreement": "The methods agree on the sign. In r²SCAN, PBEsol and RPBE the activation energy is lower along the boundary. They span 0.19 eV, or 17% of the largest.", "with_the_segregation_energy_counted": {"about": "That difference plus the segregation energy is the change in the activation energy of the flux of Nb, while it's dilute and in equilibrium with the perfect crystal. A strongly bound one soon fills its sites, and then gains less.", "easiest_direction_less_the_perfect_crystal_eV": {"r²SCAN": -1.45, "PBEsol": -1.34, "RPBE": -1.22}, "agreement": "The methods agree on the sign. In r²SCAN, PBEsol and RPBE that flux has a lower activation energy along the boundary. They span 0.23 eV, or 16% of the largest."}, "log10_rates": {"about": "The common logarithm of (kT/h) exp(−E/kT), per second, with that activation energy as E. The prefactor is assumed, and entropies and correlation are left out, so it may be off by a few powers of ten.", "at_100_C": {"easiest direction": {"r²SCAN": -31.5, "PBEsol": -30.2, "RPBE": -27.9, "spread": 3.6}, "perfect crystal": {"r²SCAN": -47.1, "PBEsol": -44.6, "RPBE": -40.9, "spread": 6.2}}, "at_400_C": {"easiest direction": {"r²SCAN": -11.5, "PBEsol": -10.7, "RPBE": -9.5, "spread": 2.0}, "perfect crystal": {"r²SCAN": -20.1, "PBEsol": -18.7, "RPBE": -16.7, "spread": 3.4}}}}, "structures": {"of": "Nb in place of Mo, with one Mo vacancy, at the boundary, relaxed in r²SCAN", "cell_A": [[10.9146, 0.0, 0.0], [-4.5478, 9.2756, 0.0], [0.0, 0.0, 25.2111]], "boundary_at_z_A": 12.61, "symbols": "Mo Mo Mo Mo Mo Mo Mo Mo Mo Mo Mo Mo Mo Mo Mo Mo Mo Mo Mo Mo Mo Mo Mo Mo Mo Mo Mo Mo Mo Mo Mo Mo Mo Mo Mo Mo Mo Mo Mo Mo Mo Mo Mo Mo Mo Mo Mo Mo Mo Mo Mo Mo Mo Mo Mo Mo Mo Mo Mo Mo Mo Mo Mo Mo Mo Mo Mo Mo Mo Mo Mo Mo Mo Mo Mo Mo Mo Mo Mo Mo Mo Mo Mo Mo Mo Mo Mo Mo Mo Mo Mo Mo Mo Mo Mo Mo Mo Mo Mo Mo Mo Mo Mo Mo Mo Mo Mo Mo Mo Mo Mo Mo Mo Mo Mo Mo Mo Mo Mo Mo Mo Mo Mo Mo Mo Mo Mo Mo Mo Mo Mo Mo Mo Mo Mo Mo Mo Mo Mo Mo Mo Mo Mo Mo Mo Mo Mo Mo Mo Mo Mo Mo Mo Mo Mo Mo Mo Mo Nb", "lowest_form_A": [[1.45, 1.66, 0.62], [0.68, 4.21, 0.9], [2.59, 6.84, 1.72], [2.14, 2.2, 23.5], [1.14, 8.85, 24.31], [1.9, 6.3, 24.59], [4.18, 1.66, 0.62], [3.41, 4.21, 0.9], [5.32, 6.84, 1.72], [4.87, 2.2, 23.5], [3.86, 8.85, 24.31], [4.63, 6.3, 24.59], [6.9, 1.66, 0.62], [6.14, 4.21, 0.9], [8.05, 6.84, 1.72], [7.6, 2.2, 23.5], [6.59, 8.85, 24.31], [7.36, 6.3, 24.59], [9.63, 1.66, 0.62], [8.87, 4.21, 0.9], [10.78, 6.84, 1.72], [10.32, 2.2, 23.5], [9.32, 8.85, 24.31], [10.09, 6.3, 24.59], [1.56, 9.24, 2.34], [2.45, 2.52, 2.95], [1.59, 4.97, 3.47], [3.39, 7.47, 4.17], [1.56, 0.7, 4.79], [0.64, 3.2, 5.4], [2.48, 5.68, 6.0], [1.54, 8.19, 6.66], [2.48, 1.41, 7.25], [1.55, 3.91, 7.88], [0.65, 6.4, 8.48], [2.44, 8.91, 9.16], [0.66, 2.08, 9.69], [2.39, 4.55, 10.5], [1.46, 7.02, 10.93], [2.2, 7.66, 13.22], [3.03, 5.14, 13.25], [1.17, 2.53, 14.12], [2.09, 0.07, 14.91], [1.21, 6.75, 15.5], [2.06, 4.3, 15.98], [0.27, 1.82, 16.71], [2.08, 8.58, 17.36], [3.0, 6.07, 17.95], [1.15, 3.58, 18.54], [2.08, 1.07, 19.22], [1.14, 7.86, 19.82], [2.06, 5.35, 20.42], [2.97, 2.85, 21.04], [1.17, 0.34, 21.74], [2.93, 7.16, 22.26], [1.12, 4.61, 22.87], [4.28, 9.24, 2.34], [5.18, 2.52, 2.95], [4.32, 4.97, 3.46], [6.12, 7.47, 4.17], [4.29, 0.7, 4.79], [3.36, 3.2, 5.4], [5.2, 5.69, 5.99], [4.28, 8.2, 6.65], [5.2, 1.41, 7.27], [4.26, 3.91, 7.89], [3.35, 6.39, 8.49], [5.16, 8.9, 9.15], [3.36, 2.13, 9.73], [5.18, 4.64, 10.33], [4.18, 7.03, 10.92], [5.21, 0.42, 11.7], [4.39, 2.98, 12.03], [4.93, 7.64, 13.23], [5.74, 5.09, 13.49], [3.82, 2.44, 14.34], [4.82, 0.03, 14.92], [3.93, 6.77, 15.52], [4.79, 4.32, 16.04], [2.98, 1.81, 16.74], [4.82, 8.59, 17.36], [5.73, 6.08, 17.96], [3.88, 3.58, 18.55], [4.81, 1.07, 19.23], [3.87, 7.86, 19.82], [4.78, 5.36, 20.42], [5.7, 2.85, 21.04], [3.9, 0.34, 21.74], [5.66, 7.16, 22.26], [3.85, 4.61, 22.87], [7.01, 9.24, 2.34], [7.91, 2.52, 2.95], [7.05, 4.97, 3.47], [8.85, 7.48, 4.17], [7.01, 0.7, 4.79], [6.08, 3.2, 5.4], [7.93, 5.69, 5.98], [7.0, 8.2, 6.65], [7.93, 1.41, 7.25], [7.0, 3.91, 7.85], [6.08, 6.4, 8.48], [7.89, 8.91, 9.14], [6.12, 2.11, 9.7], [7.94, 4.65, 10.3], [6.92, 7.07, 10.91], [7.91, 0.41, 11.69], [7.19, 2.96, 11.99], [7.66, 7.61, 13.23], [8.45, 5.07, 13.46], [6.54, 2.46, 14.32], [7.57, 0.06, 14.93], [6.66, 6.77, 15.53], [7.53, 4.31, 16.04], [5.72, 1.81, 16.75], [7.54, 8.58, 17.35], [8.47, 6.07, 17.95], [6.61, 3.58, 18.55], [7.54, 1.07, 19.23], [6.6, 7.86, 19.82], [7.52, 5.35, 20.42], [8.43, 2.85, 21.04], [6.62, 0.34, 21.74], [8.39, 7.16, 22.26], [6.58, 4.61, 22.87], [9.74, 9.24, 2.34], [10.64, 2.51, 2.95], [9.78, 4.97, 3.46], [11.58, 7.47, 4.17], [9.74, 0.7, 4.79], [8.82, 3.2, 5.39], [10.67, 5.69, 5.99], [9.74, 8.2, 6.65], [10.66, 1.41, 7.24], [9.73, 3.91, 7.84], [8.82, 6.42, 8.46], [10.62, 8.93, 9.18], [8.85, 2.1, 9.66], [10.64, 4.65, 10.28], [9.64, 7.08, 10.9], [10.61, 0.37, 11.68], [10.0, 2.94, 11.95], [10.38, 7.63, 13.2], [11.24, 5.05, 13.34], [9.3, 2.47, 14.28], [10.31, 0.08, 14.9], [9.4, 6.75, 15.52], [10.26, 4.29, 16.01], [8.45, 1.81, 16.74], [10.27, 8.57, 17.35], [11.19, 6.06, 17.95], [9.34, 3.58, 18.55], [10.27, 1.08, 19.22], [9.33, 7.86, 19.82], [10.25, 5.35, 20.42], [11.15, 2.85, 21.04], [9.36, 0.34, 21.74], [11.12, 7.16, 22.26], [9.3, 4.61, 22.87], [2.44, 0.55, 11.84]], "top_of_the_easiest_route_A": [[1.45, 1.66, 0.62], [0.68, 4.21, 0.9], [2.59, 6.84, 1.72], [2.14, 2.2, 23.5], [1.14, 8.85, 24.31], [1.9, 6.3, 24.59], [4.18, 1.66, 0.62], [3.41, 4.21, 0.9], [5.32, 6.84, 1.72], [4.87, 2.2, 23.5], [3.86, 8.85, 24.31], [4.63, 6.3, 24.59], [6.9, 1.66, 0.62], [6.14, 4.21, 0.9], [8.05, 6.84, 1.72], [7.6, 2.2, 23.5], [6.59, 8.85, 24.31], [7.36, 6.3, 24.59], [9.63, 1.66, 0.62], [8.87, 4.21, 0.9], [10.78, 6.84, 1.72], [10.32, 2.2, 23.5], [9.32, 8.85, 24.31], [10.09, 6.3, 24.59], [1.58, 9.25, 2.34], [2.49, 2.53, 2.95], [1.63, 4.99, 3.47], [3.44, 7.5, 4.16], [1.62, 0.73, 4.8], [0.71, 3.24, 5.41], [2.56, 5.72, 5.98], [1.63, 8.25, 6.65], [2.58, 1.44, 7.28], [1.66, 3.95, 7.84], [0.8, 6.5, 8.53], [2.6, 9.07, 9.13], [0.79, 2.15, 9.72], [2.65, 4.63, 10.24], [2.67, 0.51, 11.87], [1.79, 3.06, 12.01], [1.88, 7.41, 13.11], [2.85, 4.99, 13.54], [0.99, 2.38, 14.3], [1.92, -0.03, 14.87], [1.07, 6.7, 15.53], [1.96, 4.24, 16.08], [0.14, 1.73, 16.74], [1.96, 8.52, 17.33], [2.9, 6.02, 17.96], [1.06, 3.53, 18.57], [2.0, 1.03, 19.23], [1.07, 7.83, 19.82], [2.0, 5.32, 20.42], [2.92, 2.82, 21.04], [1.12, 0.32, 21.75], [2.89, 7.14, 22.26], [1.09, 4.6, 22.88], [4.31, 9.25, 2.34], [5.22, 2.53, 2.95], [4.36, 4.99, 3.47], [6.17, 7.5, 4.17], [4.35, 0.73, 4.8], [3.44, 3.23, 5.39], [5.31, 5.72, 5.96], [4.38, 8.26, 6.64], [5.3, 1.46, 7.26], [4.41, 3.94, 7.84], [3.49, 6.45, 8.35], [5.27, 8.98, 9.26], [3.53, 2.14, 9.71], [5.3, 4.79, 10.32], [5.42, 0.46, 11.94], [4.53, 3.03, 12.0], [4.75, 7.48, 13.02], [5.58, 4.98, 13.57], [3.72, 2.37, 14.3], [4.66, -0.03, 14.88], [3.78, 6.72, 15.47], [4.68, 4.24, 16.06], [2.87, 1.73, 16.74], [4.68, 8.52, 17.32], [5.62, 6.02, 17.95], [3.79, 3.53, 18.57], [4.73, 1.02, 19.23], [3.79, 7.82, 19.81], [4.72, 5.32, 20.42], [5.65, 2.82, 21.04], [3.85, 0.32, 21.75], [5.62, 7.14, 22.26], [3.82, 4.6, 22.87], [7.04, 9.25, 2.34], [7.95, 2.53, 2.95], [7.1, 4.99, 3.46], [8.9, 7.5, 4.18], [7.08, 0.73, 4.79], [6.17, 3.23, 5.39], [8.02, 5.73, 5.99], [7.09, 8.25, 6.67], [8.04, 1.47, 7.27], [7.12, 3.97, 7.87], [6.19, 6.48, 8.44], [8.0, 8.98, 9.22], [6.25, 2.18, 9.71], [8.06, 4.76, 10.29], [6.84, 7.11, 10.82], [8.18, 0.56, 12.08], [7.23, 3.06, 11.99], [7.51, 7.5, 13.15], [8.3, 4.97, 13.59], [6.45, 2.37, 14.29], [7.38, -0.07, 14.8], [6.5, 6.72, 15.5], [7.41, 4.24, 16.07], [5.61, 1.73, 16.73], [7.41, 8.53, 17.34], [8.34, 6.02, 17.97], [6.52, 3.53, 18.56], [7.46, 1.02, 19.22], [6.52, 7.82, 19.81], [7.45, 5.32, 20.42], [8.38, 2.82, 21.04], [6.58, 0.32, 21.75], [8.35, 7.14, 22.26], [6.55, 4.6, 22.87], [9.76, 9.25, 2.34], [10.67, 2.53, 2.95], [9.82, 4.99, 3.47], [11.62, 7.5, 4.18], [9.81, 0.74, 4.8], [8.9, 3.24, 5.4], [10.76, 5.74, 6.01], [9.82, 8.24, 6.68], [10.75, 1.45, 7.28], [9.86, 3.98, 7.88], [8.94, 6.49, 8.49], [10.79, 8.95, 9.23], [9.0, 2.17, 9.73], [10.84, 4.8, 10.32], [9.78, 7.15, 10.87], [10.88, 0.59, 11.97], [9.97, 3.09, 12.0], [10.16, 7.49, 13.26], [11.02, 4.96, 13.62], [9.17, 2.37, 14.28], [10.11, -0.07, 14.8], [9.23, 6.71, 15.57], [10.14, 4.23, 16.08], [8.33, 1.72, 16.73], [10.15, 8.52, 17.35], [11.08, 6.02, 17.97], [9.24, 3.53, 18.57], [10.18, 1.02, 19.22], [9.25, 7.82, 19.82], [10.18, 5.32, 20.43], [11.1, 2.82, 21.04], [9.31, 0.32, 21.75], [11.08, 7.14, 22.26], [9.28, 4.6, 22.87], [3.2, 7.15, 10.89]]}, "run_times": ["search for forms and paths on the learned potential PET-MAD, 33 runs (127 to 161 atoms): 2 to 3,672 s each on 8 vCPUs (AMD EPYC, AMD EPYC 9755, Intel Xeon).", "search for forms and paths on the learned potential PET-MAD, 4 runs (159 to 161 atoms): 26 to 2,256 s each on 16 vCPUs (AMD EPYC, AMD EPYC 9755).", "force constants on the learned potential PET-MAD, from which DFT's optimiser starts, 29 runs (159 to 161 atoms): 34 to 276 s each on 8 vCPUs (AMD EPYC, AMD EPYC 9755, Intel Xeon).", "r²SCAN relaxations of forms, paths and saddles in the DFT code, 35 runs (159 to 161 atoms): 11 to 241 s each on one H100.", "r²SCAN single point, with a search for lower electronic states, in the DFT code, 30 runs (127 to 161 atoms): 33 to 58 s each on one H100.", "PBEsol stresses of the perfect crystal, for its lattice, in the DFT code (1 atoms): 5 s on 16 vCPUs (AMD EPYC).", "PBEsol single point, with a search for lower electronic states, in the DFT code, 14 runs (127 to 161 atoms): 22 to 39 s each on one H100.", "RPBE stresses of the perfect crystal, for its lattice, in the DFT code (1 atoms): 4 s on 16 vCPUs (AMD EPYC).", "RPBE single point, with a search for lower electronic states, in the DFT code, 14 runs (127 to 161 atoms): 16 to 54 s each on one H100.", "r²SCAN single point, with a search for lower electronic states, in the DFT code (160 atoms): 41 s on one H200.", "PBEsol single point, with a search for lower electronic states, in the DFT code (160 atoms): 30 s on one H200.", "RPBE single point, with a search for lower electronic states, in the DFT code (160 atoms): 20 s on one H200.", "r²SCAN relaxations of forms, paths and saddles in the DFT code, 10 runs (127 to 128 atoms): 227 to 2,039 s each on 8 vCPUs (AMD EPYC, AMD EPYC 9755, Intel Xeon, Intel Xeon 6975P-C).", "r²SCAN single point, with a search for lower electronic states, in the DFT code (128 atoms): 265 s on 16 vCPUs (AMD EPYC).", "PBEsol single point, with a search for lower electronic states, in the DFT code (128 atoms): 143 s on 16 vCPUs (AMD EPYC).", "RPBE single point, with a search for lower electronic states, in the DFT code (128 atoms): 108 s on 16 vCPUs (AMD EPYC)."]}